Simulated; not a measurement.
{"formula": "Pd4AuSe8", "space_group": "F-43m", "property": "orbital make-up of the electronic states", "method": {"name": "r²SCAN, with Löwdin's projections of the states", "program": "our DFT code", "known_error": "In our tests on 61 crystals, our DFT code and VASP agreed within 0.05 eV on a centre and 1 point on a share nine times in ten, but another choice of orbitals often changes a share by 10 to 60% of itself, and typically moves a centre by 0.1 eV, or by 0.3 for an early metal's d and 0.7 for a metal's p."}, "notes": ["Our DFT code projects the states on free atoms' orbitals, made orthogonal by Löwdin's method, and our own script averages over energy, so counts and shares are approximate.", "A shell's centre is the mean energy of the middle 80% of its filled states, over all its element's atoms, and its marks are the means around their 10% and 90% points. Its count includes its share of the bonds, so a formally empty shell has one too.", "Energies are from the Fermi level, and states are counted down to −12 eV, or −17 for Se 4p. A shell may have gaps between its marks, so its centre is a mean and needn't be a level. Weight in a distant band can pull a mark far out, and the centre too.", "Densities of states are of both spins, and are converged to about 5%, except beside narrow peaks and in dips. Those at the Fermi level are averaged over about 0.1 eV, so beside a steep edge they take in its tail.", "The rest of the states lies in shells that aren't named, such as most elements' outer s, or in no orbital, as between the atoms. Most metals' empty p shells aren't projected on, so their neighbours' counts and shares take in part of that weight.", "These states are calculated without spin–orbit coupling, which would split Au 5d and Se 4p."], "structure": {"cell": {"a": 10.588}, "sites": [["Au", "4a", 0, 0, 0], ["Pd", "16e", 0.3779, 0.3779, 0.3779], ["Se", "16e", 0.1387, 0.1387, 0.1387], ["Se", "16e", 0.6145, 0.6145, 0.6145]], "relaxed_in": "r²SCAN", "starting_structure": "a guess, made by putting other elements into a known structure and scaling its cell"}, "values": {"filled_shells": {"Au 5d": {"electrons_per_atom": 9.5, "centre_eV": -4.32, "lower_mark_eV": -5.9, "upper_mark_eV": -2.1}, "Pd 4d": {"electrons_per_atom": 8.7, "centre_eV": -4.21, "lower_mark_eV": -5.8, "upper_mark_eV": -2.4}, "Se 4p": {"electrons_per_atom": 4.3, "centre_eV": -3.64, "lower_mark_eV": -6.1, "upper_mark_eV": -1.1}}, "states_at_the_fermi_level_per_eV_per_atom": 0.45, "mean_states_per_eV_per_atom_in_ranges_from_the_fermi_level": {"−1.5 to 0 eV": 0.36, "−0.3 to 0 eV": 0.21, "0 to 0.3 eV": 0.68, "0 to 1.5 eV": 0.77}, "shares_at_the_fermi_level_percent": {"Se 4p": 62, "Pd 4d": 29, "Au 5d": 2, "the rest": 8}, "states_at_the_fermi_level_per_eV_per_atom_of_its_element": {"Au 5d": 0.094, "Pd 4d": 0.42, "Se 4p": 0.45}}, "ground_state": {"method": "r²SCAN", "program": "our DFT code", "energy_above_hull_meV_per_atom": 49, "magnetic_order": "none"}, "notes_on_the_results": {"notes": ["Within 1.5 eV of the Fermi level the density of states, per eV and atom and averaged over about 0.1 eV, is highest (1.12) at +0.85 eV. It stays above half of that from +0.63 to +1.43 eV. Within 1.5 eV of the Fermi level it is lowest (0.11) at the upper end of that range."]}, "run_times": {"this_property": ["Our DFT code, r²SCAN single point with density of states (13 atoms, 6×6×6 k-mesh, 11×11×11 k-mesh for the density of states): 26 s on 16 vCPUs (AMD EPYC)."]}}